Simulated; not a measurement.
{"formula": "PdTi6S12", "space_group": "C2/m", "property": "orbital make-up of the electronic states", "method": {"name": "r²SCAN, with Löwdin's projections of the states", "program": "our DFT code", "known_error": "In our tests on 61 crystals, our DFT code and VASP agreed within 0.05 eV on a centre and 1 point on a share nine times in ten, but another choice of orbitals often changes a share by 10 to 60% of itself, and typically moves a centre by 0.1 eV, or by 0.3 for an early metal's d and 0.7 for a metal's p."}, "notes": ["Our DFT code projects the states on free atoms' orbitals, made orthogonal by Löwdin's method, and our own script averages over energy, so counts and shares are approximate.", "A shell's centre is the mean energy of the middle 80% of its filled states, over all its element's atoms, and its marks are the means around their 10% and 90% points. Its count includes its share of the bonds, so a formally empty shell has one too.", "Energies are from the Fermi level, and states are counted down to −12 eV, or −17 for Ti 3d and S 3p. A shell may have gaps between its marks, so its centre is a mean and needn't be a level. Weight in a distant band can pull a mark far out, and the centre too.", "Densities of states are of both spins, and are converged to about 5%, except beside narrow peaks and in dips. Those at the Fermi level are averaged over about 0.1 eV, so beside a steep edge they take in its tail.", "The rest of the states lies in shells that aren't named, such as most elements' outer s, or in no orbital, as between the atoms. Most metals' empty p shells aren't projected on, so their neighbours' counts and shares take in part of that weight."], "structure": {"cell": {"a": 13.148, "b": 10.256, "c": 5.943, "beta": 116.14}, "sites": [["Pd", "2a", 0, 0, 0], ["Ti", "4i", 0.258, 0, 0.2578], ["Ti", "8j", 0.2495, 0.1661, 0.7467], ["S", "4i", 0.1309, 0, 0.4665], ["S", "4i", 0.3703, 0, 0.0315], ["S", "8j", 0.1291, 0.3324, 0.4643], ["S", "8j", 0.1317, 0.167, 0.9666]], "relaxed_in": "r²SCAN", "starting_structure": "a guess, made by putting other elements into another crystal's structure, and relaxing or resizing it with learned potentials"}, "values": {"filled_shells": {"Pd 4d": {"electrons_per_atom": 8.9, "centre_eV": -2.99, "lower_mark_eV": -5.3, "upper_mark_eV": -0.9}, "Ti 3d": {"electrons_per_atom": 2.7, "centre_eV": -3.5, "lower_mark_eV": null, "upper_mark_eV": -1.1}, "S 3p": {"electrons_per_atom": 4.6, "centre_eV": -3.53, "lower_mark_eV": -5.4, "upper_mark_eV": -1.6}}, "states_at_the_fermi_level_per_eV_per_atom": 0.22, "mean_states_per_eV_per_atom_in_ranges_from_the_fermi_level": {"−1.5 to 0 eV": 0.3, "−0.3 to 0 eV": 0.23, "0 to 0.3 eV": 0.29, "0 to 1.5 eV": 0.81}, "shares_at_the_fermi_level_percent": {"Ti 3d": 58, "S 3p": 24, "Pd 4d": 12, "the rest": 6}, "states_at_the_fermi_level_per_eV_per_atom_of_its_element": {"Pd 4d": 0.5, "Ti 3d": 0.42, "S 3p": 0.086}}, "ground_state": {"method": "r²SCAN", "program": "our DFT code", "energy_above_hull_meV_per_atom": 2, "magnetic_order": "none"}, "notes_on_the_results": {"notes": ["Part of Ti 3d lies far down, among the s bands, which pull its lower mark down to −8.4 eV, so that isn't given as a value.", "Within 1.5 eV of the Fermi level the density of states, per eV and atom and averaged over about 0.1 eV, is highest (1.93) at +1.45 eV. Within 1.5 eV of the Fermi level it is lowest (0.20) at −0.90 eV."]}, "run_times": {"this_property": ["Our DFT code, r²SCAN single point with density of states (19 atoms, 175 k-points, 972-point k-mesh for the density of states): 66 s on 16 vCPUs (AMD EPYC)."]}}